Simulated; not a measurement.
{"material": "P6₃/mmc Zr₃Al₃C₅(0001) on P-4m2 InGaAs₂(112) [zincblende (110)]", "family": "metals on semiconductors and insulators", "design": {"substrate": "InGaAs2", "film": "Zr3Al3C5", "fit": 1}, "method": "One abrupt interface between two stoichiometric slabs in vacuum, at 0 K, with the film strained to the substrate. Indices are on the axes of each space group's standard setting. Each crystal was relaxed beforehand in r²SCAN+rVV10 in VASP. The learned potential PET-MAD ranked its faces and endings, and with D3 chose the arrangement, and but for magnetic metals and some other magnets set the film's thinning and inner displacements and each slab's far face, which DFT holds as they are. r²SCAN+rVV10 in our DFT code (PAW, 480 eV, dipole correction) relaxed up to 6 Å on each side of the interface, and the same atoms of each slab alone, for up to three pairs of endings. The values are those of the pair with the highest work of separation less the cost of its two cuts, which is the potential's less what the bare slabs gain in DFT. Band edges are those of the unstrained bulk crystals in HSE06, plus any spin–orbit shift from r²SCAN in VASP, lined up by the atoms' potentials in each slab's middle, and followed to the interface along any field there.", "check_against_measurements": {"summary": "The barriers were compared with published measurements on 249 pairs, whatever face was measured and with a pair's two barriers related by its measured gap, and were 0.45 eV off for electrons and 0.53 for holes (root mean square), with the largest misses on wide gaps. Their differences between two substrates under one metal beat predicting none, though for electrons only narrowly without the gaps of over 5 eV, but those between two metals on one substrate didn't: they were 0.44 eV off against 0.38, though 70% of those measured at 0.2 eV or more had the right sign. The works were compared with those of 62 pairs, mostly from liquid drops on ceramics or glass and then raised by 28% (the median by which the solid metals' calculated surface energies exceed their liquids' measured surface tensions), and were 0.76 J/m² too high on average, most of all on nitrides, SiC and diamond, and their differences were worse than predicting none (1.04 against 0.54 J/m²). The dipole is unchecked. Where two metals' barriers were calculated to differ by 0.65 eV or more, the measured difference was typically a third of that, so a ranking of metals is the calculation's, and may not hold in real contacts. The 25 electron barriers that were calculated at 0.6 eV or less, with 1.5 eV or more for holes, were 0.5 eV too low on average. About a fifth of the library was added after this comparison: most of its magnets, ordered alloys and semimetals, every crystal of over 24 atoms, and those with Pr, Nd or a noble gas. Eleven electron barriers with those metals, seven of them Cr's, were then 0.77 eV off, or 0.43 without Cr on BN, which was 2.2 eV too low. Three more were stopped unfinished.", "properties": {"electron barrier": {"bar": "missed, with an error in a change of substrate of 0.63 eV, against a bar of 0.40 and 1.31 for predicting no change", "least_change_taken_as_resolved": "0.65 eV"}, "hole barrier": {"bar": "missed, with an error in a change of substrate of 0.80 eV, against a bar of 0.40 and 1.71 for predicting no change", "least_change_taken_as_resolved": "0.8 eV"}}, "failed": {"a barrier's change between two metals on one substrate": "an error of 0.44 eV, against a bar of 0.40 and 0.38 for predicting no change", "work of separation": "an error in a change of 1.04 J/m², against a bar of 0.45 and 0.54 for predicting no change"}}, "known_limit": "Against measurements of liquid metals on crystals with a gap, this method's works of separation did worse than predicting no change. They are those of ideal, clean faces, and can be many times the measured ones, above all on diamond, SiC and nitrides.", "warnings": ["InGaAs₂ is a small ordered cell, which stands for a crystal whose mixed atoms are usually disordered. Its gap and band edges may differ from a random one's by a few tenths of an eV.", "Nothing tests how far the two crystals would react in time, or whether this interface could be grown. Other faces, endings or oxygen contents can give very different values."], "caution": "Some of these results are doubtful; see the notes after them.", "substrate": {"formula": "InGaAs2", "space_group": "P-4m2", "lattice_lengths_A": [4.129, 4.129, 5.929], "face": "(112)", "cells_in_the_ending": 1, "outer_planes_before_relaxing": "InGaAs₂, InGaAs₂ at 2.2 Å", "on_the_relaxed_bare_face": "each element's outermost atom lies at a depth of 0.0 Å for As, 0.7 Å for In and 0.8 Å for Ga", "hse06_gap_eV": 0.56, "r2scan_rvv10_gap_without_spin_orbit_coupling_eV": 0.33, "spin_orbit_coupling_included": true, "bare_ionisation_energy_eV": 5.04, "bare_electron_affinity_eV": 4.49}, "film": {"formula": "Zr3Al3C5", "space_group": "P6_3/mmc", "lattice_lengths_A": [3.344, 3.344, 27.586], "face": "(0001)", "cells_in_the_ending": 1, "outer_planes_before_relaxing": "Al, C at 0.7 Å, Zr at 2.3 Å", "on_the_relaxed_bare_face": "each element's outermost atom lies at a depth of 0.0 Å for Al, 0.5 Å for C and 2.2 Å for Zr", "note": "The lattice lengths are the unstrained crystal's, and the bare levels the strained film's.", "bare_work_function_eV": 2.77}, "fit": "10 cells of Zr₃Al₃C₅(0001) on 2 of InGaAs₂(112), with [1-100] along [1-10], in 97.2 Å² and 198 atoms; the film is strained by +0.8% and −0.5% in the plane and +0.0% along its normal", "values": {"electron_barrier_eV": 0.41, "hole_barrier_eV": 0.14, "work_of_separation_J_per_m2": 1.78, "shortest_distance_across_A": 2.45, "interface_dipole_eV": -2.13}, "standard_errors": {}, "definitions": {"electron_barrier_eV": "The substrate's conduction edge less the Fermi level.", "hole_barrier_eV": "The Fermi level less the substrate's valence edge.", "work_of_separation_J_per_m2": "The energy to part the interface into two relaxed slabs, with the film still strained.", "shortest_distance_across_A": "The shortest distance between an atom of the substrate and one of the film.", "interface_dipole_eV": "How far joining raises the film's levels against the substrate's, from where a common vacuum level puts them."}, "search": ["the learned potential PET-MAD, with D3's dispersion, relaxed 32 placings of 2 pairs of endings, and has a work of separation of 1.64 J/m² for this one", "InGaAs₂ ends, before relaxing and in one cell of its face, in InGaAs₂, InGaAs₂ at 2.2 Å", "Zr₃Al₃C₅ ends, before relaxing and in one cell of its face, in Al, C at 0.7 Å, Zr at 2.3 Å", "InGaAs₂'s indices are on its ordered cell's axes, and its (112) is the (110) face of its parent zincblende"], "other_endings": ["in the same DFT with Zr₃Al₃C₅ ending in AlC, Al at 2.0 Å, C at 2.7 Å, which ranks 1.17 J/m² behind: electron barrier −0.19 eV, hole barrier 0.75 eV, dipole +0.18 eV and work of separation 0.60 J/m², with a bare work function of 4.48 eV for Zr₃Al₃C₅ and C–As nearest across (its joined cell's furthest atom, of Ga, moved 0.90 Å; less sure, for charge in r²SCAN's own bands and a negative barrier)"], "bonding": "shortest distance across 2.45 Å (Al–As, the film's atom first); contacts within 1.17 times their covalent radii and 0.7 Å of both atoms' shortest: Al–As 5.1 per nm² at 2.45–2.63 Å, Al–Ga 2.1 per nm² at 2.50–2.53 Å, Al–In 2.1 per nm² at 2.64 Å", "structure": {"cell_A": [[5.839, 0.0, 0.0], [0.0, 16.643, 0.0], [0.0, 0.0, 50.4]], "symbols": "As In Ga As As In Ga As As In Ga As As In Ga As As In Ga As As In Ga As As In Ga As As In Ga As As In Ga As As In Ga As As In Ga As As In Ga As As In Ga As As In Ga As As In Ga As As In Ga As As In Ga As As In Ga As As In Ga As As In Ga As As In Ga As As In Ga As Al C Al C Zr C Zr C Zr C Al Al C Al C Zr C Zr C Zr C Al Al C Al C Zr C Zr C Zr C Al Al C Al C Zr C Zr C Zr C Al Al C Al C Zr C Zr C Zr C Al Al C Al C Zr C Zr C Zr C Al Al C Al C Zr C Zr C Zr C Al Al C Al C Zr C Zr C Zr C Al Al C Al C Zr C Zr C Zr C Al Al C Al C Zr C Zr C Zr C Al", "substrate_atoms": 88, "positions_from_the_learned_potential_A": [[4.31, 1.68, 7.4], [5.43, 3.92, 8.14], [5.42, 8.0, 8.21], [4.08, 6.08, 7.56], [1.47, 7.96, 9.74], [2.94, 1.8, 9.68], [2.93, 5.97, 9.75], [1.48, 3.97, 9.91], [4.37, 5.92, 11.8], [5.82, 8.09, 11.91], [5.82, 3.9, 11.91], [4.33, 1.92, 11.94], [1.46, 3.85, 13.88], [2.92, 6.02, 13.97], [2.92, 1.86, 13.97], [1.46, 8.18, 14.05], [4.38, 1.8, 15.96], [5.84, 3.97, 16.05], [-0.0, 8.13, 16.05], [4.38, 6.13, 16.13], [1.46, 8.08, 18.04], [2.92, 1.92, 18.13], [2.92, 6.08, 18.13], [1.46, 4.09, 18.21], [4.38, 6.03, 20.12], [-0.0, 8.19, 20.21], [5.84, 4.03, 20.21], [4.38, 2.04, 20.29], [1.46, 3.98, 22.2], [2.92, 6.15, 22.29], [2.92, 1.98, 22.29], [1.46, 8.31, 22.37], [4.35, 1.93, 24.36], [0.03, 4.05, 24.4], [5.78, 8.25, 24.3], [4.4, 6.21, 24.44], [1.41, 8.18, 26.24], [3.06, 2.02, 26.69], [2.88, 6.25, 26.39], [1.51, 4.19, 26.57], [4.15, 6.25, 28.48], [0.22, 16.12, 28.55], [0.26, 4.75, 28.61], [4.59, 2.04, 28.94], [4.31, 10.0, 7.4], [5.43, 12.24, 8.14], [5.42, 16.32, 8.21], [4.08, 14.4, 7.56], [1.47, 16.28, 9.74], [2.94, 10.12, 9.68], [2.93, 14.29, 9.75], [1.48, 12.29, 9.91], [4.37, 14.24, 11.8], [5.82, 16.42, 11.91], [5.82, 12.22, 11.91], [4.33, 10.24, 11.94], [1.46, 12.17, 13.88], [2.92, 14.34, 13.97], [2.92, 10.18, 13.97], [1.46, 16.5, 14.05], [4.38, 10.13, 15.96], [5.84, 12.29, 16.05], [-0.0, 16.45, 16.05], [4.38, 14.46, 16.13], [1.46, 16.4, 18.04], [2.92, 10.24, 18.13], [2.92, 14.4, 18.13], [1.46, 12.41, 18.21], [4.38, 14.35, 20.12], [-0.0, 16.52, 20.21], [5.84, 12.35, 20.21], [4.38, 10.36, 20.29], [1.46, 12.3, 22.2], [2.92, 14.47, 22.29], [2.92, 10.31, 22.29], [1.46, 16.63, 22.37], [4.34, 10.24, 24.27], [5.79, 12.4, 24.33], [5.84, 16.6, 24.37], [4.39, 14.59, 24.46], [1.5, 16.54, 26.35], [2.85, 10.34, 26.43], [2.87, 14.46, 26.42], [1.41, 12.5, 26.45], [4.22, 14.24, 28.46], [0.1, 8.28, 28.45], [0.08, 12.38, 28.5], [4.43, 10.42, 28.47], [1.96, 7.05, 43.0], [2.95, 8.71, 42.8], [2.95, 8.71, 40.83], [1.97, 7.05, 39.95], [3.92, 7.05, 38.53], [2.95, 8.71, 37.27], [1.97, 7.06, 35.86], [3.92, 7.05, 34.48], [2.94, 8.7, 33.16], [1.98, 7.0, 31.7], [3.9, 6.96, 30.9], [1.96, 10.38, 43.0], [2.95, 12.04, 42.8], [2.95, 12.04, 40.83], [1.97, 10.38, 39.95], [3.92, 10.38, 38.53], [2.95, 12.04, 37.27], [1.97, 10.38, 35.85], [3.91, 10.38, 34.47], [2.93, 12.05, 33.15], [1.95, 10.38, 31.64], [3.89, 10.38, 30.87], [4.88, 8.71, 43.0], [0.03, 10.37, 42.8], [0.03, 10.38, 40.83], [4.89, 8.71, 39.95], [1.01, 8.71, 38.53], [0.03, 10.38, 37.27], [4.89, 8.72, 35.85], [0.99, 8.71, 34.47], [0.01, 10.38, 33.14], [4.86, 8.67, 31.7], [1.01, 8.67, 30.9], [1.96, 13.7, 43.0], [2.95, 15.37, 42.8], [2.95, 15.37, 40.83], [1.97, 13.71, 39.95], [3.92, 13.71, 38.53], [2.95, 15.37, 37.27], [1.97, 13.7, 35.86], [3.91, 13.7, 34.49], [2.94, 15.38, 33.21], [1.97, 13.75, 31.7], [3.89, 13.79, 30.89], [4.88, 12.04, 43.0], [0.03, 13.7, 42.8], [0.03, 13.71, 40.83], [4.89, 12.04, 39.95], [1.01, 12.04, 38.53], [0.03, 13.71, 37.27], [4.89, 12.04, 35.85], [0.99, 12.04, 34.47], [0.01, 13.71, 33.17], [4.85, 12.08, 31.7], [0.97, 12.1, 30.85], [1.96, 0.39, 43.0], [2.95, 2.05, 42.8], [2.95, 2.06, 40.83], [1.97, 0.39, 39.95], [3.92, 0.39, 38.53], [2.95, 2.06, 37.27], [1.98, 0.39, 35.89], [3.92, 0.38, 34.53], [2.96, 2.06, 33.27], [2.01, 0.44, 31.7], [3.95, 0.5, 30.98], [4.88, 15.37, 43.0], [0.03, 0.39, 42.8], [0.03, 0.39, 40.83], [4.89, 15.37, 39.95], [1.01, 15.37, 38.53], [0.03, 0.39, 37.27], [4.89, 15.36, 35.88], [1.01, 15.36, 34.51], [0.01, 0.39, 33.26], [4.88, 15.43, 31.74], [1.02, 15.43, 30.97], [1.96, 3.72, 43.0], [2.95, 5.38, 42.8], [2.95, 5.39, 40.83], [1.97, 3.72, 39.95], [3.92, 3.72, 38.53], [2.95, 5.38, 37.27], [1.98, 3.73, 35.89], [3.92, 3.73, 34.53], [2.94, 5.38, 33.21], [2.01, 3.66, 31.68], [3.95, 3.63, 30.97], [4.88, 2.05, 43.0], [0.03, 3.72, 42.8], [0.03, 3.72, 40.83], [4.89, 2.06, 39.95], [1.01, 2.06, 38.53], [0.03, 3.72, 37.27], [4.9, 2.06, 35.9], [1.01, 2.06, 34.55], [0.01, 3.72, 33.26], [4.93, 2.06, 31.93], [0.96, 2.05, 31.04], [4.88, 5.38, 43.0], [0.03, 7.05, 42.8], [0.03, 7.05, 40.83], [4.89, 5.38, 39.95], [1.01, 5.38, 38.53], [0.03, 7.05, 37.27], [4.89, 5.4, 35.88], [1.01, 5.39, 34.51], [0.02, 7.04, 33.18], [4.89, 5.32, 31.73], [1.02, 5.3, 30.93]], "relaxed_positions_A": [[4.31, 1.68, 7.4], [5.43, 3.92, 8.14], [5.42, 8.0, 8.21], [4.08, 6.08, 7.56], [1.47, 7.96, 9.74], [2.94, 1.8, 9.68], [2.93, 5.97, 9.75], [1.48, 3.97, 9.91], [4.37, 5.92, 11.8], [5.82, 8.09, 11.91], [5.82, 3.9, 11.91], [4.33, 1.92, 11.94], [1.46, 3.85, 13.88], [2.92, 6.02, 13.97], [2.92, 1.86, 13.97], [1.46, 8.18, 14.05], [4.38, 1.8, 15.96], [5.84, 3.97, 16.05], [0.0, 8.13, 16.05], [4.38, 6.13, 16.13], [1.46, 8.08, 18.04], [2.92, 1.92, 18.13], [2.92, 6.08, 18.13], [1.46, 4.09, 18.21], [4.38, 6.03, 20.12], [0.0, 8.19, 20.21], [5.84, 4.03, 20.21], [4.38, 2.04, 20.29], [1.46, 3.98, 22.2], [2.92, 6.15, 22.29], [2.92, 1.98, 22.29], [1.46, 8.31, 22.37], [4.34, 1.93, 24.36], [0.04, 4.04, 24.4], [5.78, 8.25, 24.29], [4.41, 6.21, 24.44], [1.42, 8.18, 26.22], [3.09, 2.01, 26.7], [2.89, 6.26, 26.37], [1.54, 4.19, 26.56], [4.16, 6.28, 28.48], [0.23, 16.09, 28.53], [0.3, 4.83, 28.58], [4.59, 2.03, 28.98], [4.31, 10.0, 7.4], [5.43, 12.24, 8.14], [5.42, 16.32, 8.21], [4.08, 14.4, 7.56], [1.47, 16.28, 9.74], [2.94, 10.12, 9.68], [2.93, 14.29, 9.75], [1.48, 12.29, 9.91], [4.37, 14.24, 11.8], [5.82, 16.42, 11.91], [5.82, 12.22, 11.91], [4.33, 10.24, 11.94], [1.46, 12.17, 13.88], [2.92, 14.34, 13.97], [2.92, 10.18, 13.97], [1.46, 16.5, 14.05], [4.38, 10.13, 15.96], [5.84, 12.29, 16.05], [0.0, 16.45, 16.05], [4.38, 14.46, 16.13], [1.46, 16.4, 18.04], [2.92, 10.24, 18.13], [2.92, 14.4, 18.13], [1.46, 12.41, 18.21], [4.38, 14.35, 20.12], [0.0, 16.52, 20.21], [5.84, 12.35, 20.21], [4.38, 10.36, 20.29], [1.46, 12.3, 22.2], [2.92, 14.47, 22.29], [2.92, 10.31, 22.29], [1.46, 16.63, 22.37], [4.35, 10.24, 24.27], [5.79, 12.4, 24.32], [5.84, 16.6, 24.37], [4.39, 14.59, 24.46], [1.51, 16.54, 26.34], [2.86, 10.34, 26.41], [2.87, 14.45, 26.4], [1.42, 12.49, 26.44], [4.2, 14.23, 28.46], [0.13, 8.31, 28.44], [0.09, 12.37, 28.49], [4.4, 10.42, 28.48], [1.96, 7.05, 43.0], [2.94, 8.71, 42.8], [2.94, 8.71, 40.84], [1.97, 7.05, 39.96], [3.92, 7.05, 38.54], [2.94, 8.71, 37.28], [1.97, 7.05, 35.88], [3.91, 7.04, 34.51], [2.94, 8.7, 33.18], [1.98, 7.0, 31.72], [3.9, 6.96, 30.9], [1.96, 10.37, 43.0], [2.94, 12.04, 42.8], [2.94, 12.04, 40.84], [1.97, 10.38, 39.96], [3.92, 10.38, 38.54], [2.94, 12.04, 37.28], [1.96, 10.38, 35.86], [3.91, 10.37, 34.49], [2.93, 12.05, 33.17], [1.95, 10.38, 31.65], [3.89, 10.38, 30.88], [4.88, 8.71, 43.0], [0.02, 10.37, 42.8], [0.02, 10.38, 40.84], [4.89, 8.71, 39.96], [1.0, 8.71, 38.54], [0.02, 10.37, 37.28], [4.88, 8.72, 35.86], [0.99, 8.71, 34.49], [0.0, 10.38, 33.15], [4.86, 8.67, 31.71], [1.01, 8.67, 30.9], [1.96, 13.7, 43.0], [2.94, 15.37, 42.8], [2.94, 15.37, 40.84], [1.97, 13.7, 39.96], [3.92, 13.7, 38.54], [2.94, 15.37, 37.28], [1.97, 13.69, 35.88], [3.91, 13.7, 34.51], [2.94, 15.37, 33.22], [1.97, 13.74, 31.71], [3.89, 13.78, 30.89], [4.88, 12.04, 43.0], [0.02, 13.7, 42.8], [0.02, 13.71, 40.84], [4.89, 12.04, 39.96], [1.0, 12.04, 38.54], [0.02, 13.7, 37.28], [4.88, 12.03, 35.86], [0.99, 12.04, 34.49], [0.01, 13.71, 33.18], [4.85, 12.07, 31.72], [0.98, 12.09, 30.85], [1.96, 0.39, 43.0], [2.94, 2.05, 42.8], [2.94, 2.06, 40.84], [1.97, 0.39, 39.96], [3.92, 0.39, 38.54], [2.94, 2.05, 37.28], [1.98, 0.38, 35.9], [3.92, 0.39, 34.55], [2.97, 2.05, 33.28], [2.0, 0.44, 31.73], [3.94, 0.48, 30.97], [4.88, 15.37, 43.0], [0.02, 0.39, 42.8], [0.02, 0.39, 40.84], [4.89, 15.37, 39.96], [1.0, 15.37, 38.54], [0.02, 0.39, 37.28], [4.89, 15.35, 35.89], [1.0, 15.36, 34.52], [0.02, 0.39, 33.26], [4.88, 15.42, 31.76], [1.02, 15.42, 30.96], [1.96, 3.72, 43.0], [2.94, 5.38, 42.8], [2.94, 5.38, 40.84], [1.97, 3.72, 39.96], [3.92, 3.72, 38.54], [2.94, 5.38, 37.28], [1.98, 3.72, 35.9], [3.92, 3.72, 34.54], [2.95, 5.38, 33.21], [2.01, 3.67, 31.69], [3.95, 3.63, 30.96], [4.88, 2.05, 43.0], [0.02, 3.72, 42.8], [0.02, 3.72, 40.84], [4.89, 2.05, 39.96], [1.0, 2.05, 38.54], [0.02, 3.72, 37.28], [4.9, 2.05, 35.91], [1.01, 2.06, 34.56], [0.02, 3.72, 33.26], [4.93, 2.05, 31.92], [0.98, 2.05, 31.04], [4.88, 5.38, 43.0], [0.02, 7.04, 42.8], [0.02, 7.05, 40.84], [4.89, 5.38, 39.96], [1.0, 5.38, 38.54], [0.02, 7.05, 37.28], [4.89, 5.4, 35.89], [1.0, 5.39, 34.52], [0.02, 7.04, 33.19], [4.89, 5.32, 31.76], [1.02, 5.32, 30.93]], "largest_force_eV_per_A": 0.034}, "notes_on_the_results": {"warnings": ["Zr₃Al₃C₅ has few states at its Fermi level, which its faces, strain or doping can therefore move, and it's calculated without spin–orbit coupling."]}, "run_times": ["structure search with the learned potential PET-MAD and D3 (198 atoms): 268 s on 16 vCPUs (Intel Xeon).", "r²SCAN+rVV10 potentials and edges of a bulk crystal in our DFT code (4 atoms): 6 s on 16 vCPUs (AMD EPYC).", "HSE06 band edges of a bulk crystal in our DFT code (4 atoms): 7 s on 16 vCPUs (AMD EPYC).", "r²SCAN+rVV10 relaxation of a slab in our DFT code, 5 runs (88 to 198 atoms): 100 to 937 s each on 16 vCPUs (AMD EPYC, Intel Xeon).", "r²SCAN+rVV10 single point of a slab in our DFT code, 2 runs (198 atoms): 409 to 434 s each on 60 vCPUs (Intel Xeon).", "r²SCAN+rVV10 single point of a slab in our DFT code, 3 runs (88 to 110 atoms): 114 to 155 s each on 16 vCPUs (AMD EPYC)."]}